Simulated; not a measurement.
{"property": "cleavage", "host": "SiC", "host_structure": "4H", "plane": "(1 1 -2 0)", "series": ["The cleavage of 4H-SiC", "The cleavage of 4H crystals on (1 1 -2 0)"], "definition": "The work of separation is the energy to part the crystal at a cut, per unit area, and so is the sum of the two new faces' energies. The rigid one moves the two sides apart with no atom relaxed, and the traction is its slope with the opening. The cut is the one with the lowest relaxed work that was found in the plane's own cell, and the lowest work also counts any wider cell that was searched. Griffith's toughness is the stress intensity at which a sharp mode-I crack on this plane releases the lowest work, by anisotropic elasticity in plane strain. It is given as a range over the directions of the crack's front. It leaves out lattice trapping and plastic flow, so a ductile metal's real toughness is far higher. The z axis is the plane's normal, so a slab's upper face is (1 1 -2 0).", "method": "r²SCAN in VASP 6.6.1 (a patched build), on 80 atoms that are 15.4 Å thick, in a cell of 5.33 × 10.07 Å, with about 12.5 Å of vacuum once they're apart. The learned potential PET-MAD ranked 21 cuts of the plane's own cell, and searched the lowest for other forms, in 184 relaxations from shakes and bursts of heat. No wider cell was searched. r²SCAN then relaxed the starts that are listed, and every value and structure here is DFT's. No atom was added or removed, and a reconstruction of a longer period would be missed. Proposed forms in which a layer peels off were left out, since in a metastable crystal they begin another phase. So were clean faces on which the search's heat or hard shakes had put an atom on another element's site, or sunk one metal below another, which takes diffusion. The slab's middle, with 16 of its atoms, was held as in the crystal. The rest was relaxed on 12 k-points, and the energy is on 24 k-points, with Gaussian smearing of 0.1 eV and, where its faces differ, a dipole correction. A relaxation had that only if the slab has a gap and its two vacuum levels differ by over 1 eV. The closed cell has the same points in the plane, and its cut was opened by lengthening its third vector, with fewer points along that as it opens. All values are from plane waves to 600 eV and the PAW datasets Si and C_GW_new. Stresses were corrected for the basis's Pulay stress. Moments, parallel on each face, were tried on the atoms that lose bonds, in the rigid cut and in any low slab with a gap under 0.6 eV. A magnetic state is given if it's over 4 meV lower, so where moments are just setting in, a traction can be too high by a few per cent of the peak. PBEsol and r²SCAN+rVV10 repeated the key energies, and the traction at r²SCAN's peak, as single points on its structures, strained to their own lattices, but for r²SCAN+rVV10, which is on r²SCAN's. HSE06 repeated the relaxed work on the unstrained structures and 4 k-points, with r²SCAN's change to the finer mesh added. The other functionals had the starting moments of r²SCAN's magnetic states, and tried no others. Bader's charges are from critic2. Neighbours are listed out to 2.30 Å, or to 1.22 times the nearest one's distance if that is more, and gaps are those on the k-mesh. There is no spin–orbit coupling, zero-point motion or temperature.", "known_errors": "On the cases calculated so far, the main method missed its check against published measurements, most of them taken from abstracts or at second hand: Griffith's toughness was off by 31% (0.18 MPa√m) at the median of 37 measured planes of brittle crystals, and too low in 25, and the order was right in 92% of the pairs whose measurements differ by over 30%. The plane of lowest toughness was one that is seen to cleave most readily in 36 of 47 crystals. In a sample of planes, a finer k-mesh or a thicker slab moved the work by under 1%, but by 3% where a face reconstructs deeply. Single points in a second code, our DFT code, on the same structures gave most works within 2%, and all within about 4%. With dispersion a slab still attracts its images: twice the vacuum raised such functionals' works by up to 0.013 J/m², which is 3% of a layered crystal's. A harder search of the wider cells was then added wherever a wider form competes, except in metallic elements, but such a plane may have a still lower one. The traction is that of the cut of the lowest rigid work, and on the learned potential another cut's peak is over 10% lower in 4% of planes.", "rigid_work_of_separation_J_per_m2": {"r2SCAN": 7.66, "PBEsol": 7.38, "r2SCAN+rVV10": 8.1}, "relaxed_work_of_separation_J_per_m2": {"r2SCAN": 6.09, "PBEsol": 5.99, "r2SCAN+rVV10": 6.56, "HSE06": 6.13}, "agreement_on_the_lowest_work": "The methods span 0.57 J/m², or 9% of their mean size.", "peak_traction_GPa": {"r2SCAN": 58.1, "PBEsol": 56.0, "r2SCAN+rVV10": 58.8}, "agreement_on_the_traction": "The methods span 2.8 GPa, or 5% of their mean size.", "opening_at_the_peak_r2SCAN_ang": 0.56, "Griffith_toughness_r2SCAN_MPa_sqrt_m": [1.71, 1.75], "stiffness_along_the_normal_r2SCAN_GPa": 528, "cut": {"bonds_broken_in_the_cell": "8 Si–C of 1.88 Å", "outermost_atoms": "4 Si + 4 C on both faces", "gap_between_its_atomic_planes_ang": 1.54, "bonds_broken_per_nm2": 14.9, "rigid_work_per_broken_bond_r2SCAN_eV": 3.21}, "perfect_crystal_r2SCAN": {"space_group": "P6_3mc (186)", "conventional_cell_to_which_the_indices_refer": {"a_ang": 3.076, "c_ang": 10.073, "gamma": 120.0}, "gap_eV": 2.61, "atoms": [{"element": "Si", "neighbours_ang": "4 C at 1.884", "bader_charge_e": 2.76}, {"element": "C", "neighbours_ang": "4 Si at 1.886", "bader_charge_e": -2.77}]}, "rigid_opening_r2SCAN": {"columns": ["opening_ang", "energy_J_per_m2", "traction_GPa", "gap_eV"], "rows": ["0 | 0.0 | -0.02 | 2.61", "0.15 | 0.261 | 31.9 | 2.56", "0.3 | 0.882 | 49.1 | 2.44", "0.45 | 1.685 | 56.7 | 2.25", "0.56 | 2.318 | 58.1 | 2.11", "0.6 | 2.55 | 57.9 | 2.04", "0.8 | 3.675 | 53.8 | 1.71", "1.05 | 4.896 | 43.4 | 1.45", "1.4 | 6.12 | 27.0 | 1.2", "1.9 | 7.027 | 11.2 | 0.9", "2.6 | 7.467 | 3.18 | 0.64", "3.6 | 7.62 | 0.62 | 0.67", "apart | 7.66 | – | 0.65"]}, "starts_on_the_coarser_mesh_r2SCAN": [{"start": "the rigid cut", "work_J_per_m2": 6.09, "ended": "as the one given"}, {"start": "the rigid cut", "cut": {"bonds_broken_in_the_cell": "9 Si–C of 1.88 Å, 1 Si–C of 1.89 Å", "outermost_atoms": "1 Si on the upper face and 3 Si + 4 C on the lower", "shape": "it shares one atomic plane's atoms between the sides"}, "work_J_per_m2": 6.93}, {"start": "the rigid cut", "cut": {"bonds_broken_in_the_cell": "9 Si–C of 1.88 Å, 1 Si–C of 1.89 Å", "outermost_atoms": "1 Si on the upper face and 3 Si + 4 C on the lower", "shape": "it shares one atomic plane's atoms between the sides"}, "work_J_per_m2": 7.15}, {"start": "a trial of moments", "cut": {"bonds_broken_in_the_cell": "9 Si–C of 1.88 Å, 1 Si–C of 1.89 Å", "outermost_atoms": "1 Si on the upper face and 3 Si + 4 C on the lower", "shape": "it shares one atomic plane's atoms between the sides"}, "work_J_per_m2": 7.1}, {"start": "a shake of the best", "work_J_per_m2": 6.09}], "relaxed_slab_r2SCAN": {"slab_gap_eV": 1.29, "ionisation_energy_of_the_highest_filled_level_which_may_be_a_surface_state_eV": 5.72, "outermost_atoms_of_either_face": [{"element": "C", "depth_ang": 0.0, "moved_outwards_ang": 0.03, "moved_sideways_ang": 0.04, "neighbours_ang": "1 Si at 1.762, 1 Si at 1.773, 1 Si at 1.858", "bader_charge_e": -2.65}, {"element": "C", "depth_ang": 0.1, "moved_outwards_ang": -0.07, "moved_sideways_ang": 0.08, "neighbours_ang": "1 Si at 1.748, 1 Si at 1.771, 1 Si at 1.839", "bader_charge_e": -2.62}, {"element": "Si", "depth_ang": 0.24, "moved_outwards_ang": -0.21, "moved_sideways_ang": 0.21, "neighbours_ang": "2 C at 1.767, 1 C at 1.850", "bader_charge_e": 2.63}, {"element": "Si", "depth_ang": 0.28, "moved_outwards_ang": -0.25, "moved_sideways_ang": 0.21, "neighbours_ang": "1 C at 1.748, 1 C at 1.773, 1 C at 1.842", "bader_charge_e": 2.61}, {"element": "Si", "depth_ang": 1.49, "moved_outwards_ang": 0.08, "moved_sideways_ang": 0.01, "neighbours_ang": "1 C at 1.858, 2 C at 1.881, 1 C at 1.926", "bader_charge_e": 2.76}], "structure": {"cell_ang": [[5.329, 0.0, 0.0], [0.0, 10.073, 0.0], [0.0, 0.0, 26.3]], "atoms_ang": ["Si 2.837 0.108 6.456", "Si 2.491 5.145 6.456", "Si 1.081 2.606 6.501", "Si -1.081 7.643 6.501", "C 2.658 1.845 6.220", "C 2.671 6.882 6.220", "C 0.921 4.337 6.318", "C -0.921 9.374 6.318", "Si 5.337 -0.020 7.752", "Si 5.320 5.017 7.752", "Si 3.548 2.505 7.712", "Si 1.780 7.542 7.712", "C 5.309 1.860 7.776", "C 5.348 6.896 7.776", "C 3.563 4.389 7.760", "C 1.766 9.426 7.760", "Si 8.004 0.001 9.332", "Si 7.982 5.038 9.332", "Si 6.218 2.518 9.337", "Si 4.440 7.554 9.337", "C 7.999 1.891 9.312", "C 7.986 6.927 9.312", "C 6.204 4.411 9.331", "C 4.453 9.448 9.331", "Si 10.658 -0.004 10.865", "Si 10.657 5.033 10.865", "Si 8.878 2.514 10.856", "Si 7.108 7.551 10.856", "C 10.654 1.883 10.866", "C 10.660 6.920 10.866", "C 8.880 4.410 10.860", "C 7.105 9.447 10.860", "Si 13.321 -0.001 12.403", "Si 13.321 5.035 12.403", "Si 11.545 2.517 12.403", "Si 9.769 7.554 12.403", "C 13.321 1.886 12.403", "C 13.321 6.923 12.403", "C 11.545 4.412 12.403", "C 9.769 9.448 12.403", "Si 15.986 -0.001 13.941", "Si 15.986 5.035 13.941", "Si 14.210 2.517 13.941", "Si 12.433 7.554 13.941", "C 15.986 1.886 13.941", "C 15.986 6.923 13.941", "C 14.210 4.412 13.941", "C 12.433 9.448 13.941", "Si 18.650 -0.004 15.479", "Si 18.650 5.033 15.479", "Si 16.870 2.514 15.488", "Si 15.101 7.551 15.488", "C 18.647 1.883 15.478", "C 18.653 6.920 15.478", "C 16.873 4.410 15.484", "C 15.098 9.447 15.484", "Si 21.326 0.001 17.012", "Si 21.303 5.038 17.012", "Si 19.539 2.518 17.007", "Si 17.761 7.554 17.007", "C 21.321 1.891 17.032", "C 21.308 6.927 17.032", "C 19.525 4.411 17.013", "C 17.775 9.448 17.013", "Si 23.987 -0.020 18.592", "Si 23.970 5.017 18.592", "Si 22.198 2.505 18.632", "Si 20.430 7.542 18.632", "C 23.960 1.860 18.568", "C 23.998 6.896 18.568", "C 22.213 4.389 18.584", "C 20.416 9.426 18.584", "Si 26.816 0.108 19.888", "Si 26.470 5.145 19.888", "Si 25.060 2.606 19.843", "Si 22.897 7.643 19.843", "C 26.637 1.845 20.124", "C 26.649 6.882 20.124", "C 24.899 4.337 20.027", "C 23.058 9.374 20.027"]}}, "run_times": ["r²SCAN relaxation of the crystal, in VASP (8 atoms): 276 s on 16 vCPUs (AMD EPYC).", "a search of cuts and their faces on the learned potential PET-MAD (80 atoms): 1,294 s on 16 vCPUs (AMD EPYC).", "r²SCAN relaxation of a slab, in VASP, 4 runs (80 atoms): 4,169 to 19,317 s each on 32 vCPUs (AMD EPYC, Intel Xeon).", "r²SCAN trial of moments, in VASP (80 atoms): 4,712 s on 32 vCPUs (AMD EPYC).", "r²SCAN relaxation of a slab, from a shake, in VASP (80 atoms): 4,427 s on 32 vCPUs (Intel Xeon).", "r²SCAN single point of a slab, in VASP, 6 runs (80 atoms): 728 to 33,256 s each on 32 vCPUs (AMD EPYC, Intel Xeon).", "r²SCAN single point of the closed cell, in VASP, 2 runs (80 atoms): 142 to 831 s each on 32 vCPUs (Intel Xeon).", "r²SCAN single point of a partly opened cut, in VASP, 11 runs (80 atoms): 700 to 1,754 s each on 32 vCPUs (AMD EPYC, Intel Xeon).", "PBEsol relaxation of the crystal, in VASP (8 atoms): 67 s on 16 vCPUs (AMD EPYC).", "PBEsol single point of the closed cell, in VASP (80 atoms): 610 s on 32 vCPUs (AMD EPYC).", "PBEsol single point of a slab, in VASP, 2 runs (80 atoms): 880 to 1,722 s each on 32 vCPUs (AMD EPYC).", "PBEsol single point of a partly opened cut, in VASP (80 atoms): 605 s on 32 vCPUs (AMD EPYC).", "r²SCAN+rVV10 single point of the closed cell, in VASP (80 atoms): 936 s on 32 vCPUs (AMD EPYC).", "r²SCAN+rVV10 single point of a slab, in VASP, 2 runs (80 atoms): 1,157 to 1,443 s each on 32 vCPUs (AMD EPYC).", "r²SCAN+rVV10 single point of a partly opened cut, in VASP (80 atoms): 1,084 s on 32 vCPUs (AMD EPYC).", "HSE06 single point of the closed cell, in VASP (80 atoms): 1,416 s on 32 vCPUs (Intel Xeon).", "HSE06 single point of a slab, in VASP (80 atoms): 2,872 s on 32 vCPUs (AMD EPYC).", "r²SCAN phonons and stiffness of the unstrained crystal, in VASP (32 atoms): 1,059 s on 32 vCPUs (Intel Xeon)."]}